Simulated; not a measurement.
{"formula": "CaC18", "space_group": "P-62m", "property": "orbital make-up of the electronic states", "method": {"name": "r²SCAN+rVV10, with Löwdin's projections of the states", "program": "our DFT code", "known_error": "In our tests on 61 crystals, our DFT code and VASP agreed within 0.05 eV on a centre and 1 point on a share nine times in ten, but another choice of orbitals often changes a share by 10 to 60% of itself, and typically moves a centre by 0.1 eV, or by 0.3 for an early metal's d and 0.7 for a metal's p."}, "notes": ["Our DFT code projects the states on free atoms' orbitals, made orthogonal by Löwdin's method, and our own script averages over energy, so counts and shares are approximate.", "A shell's centre is the mean energy of the middle 80% of its filled states, over all its element's atoms, and its marks are the means around their 10% and 90% points. Its count includes its share of the bonds, so a formally empty shell has one too.", "Energies are from the Fermi level, and states are counted down to −17 eV. A shell may have gaps between its marks, so its centre is a mean and needn't be a level. Weight in a distant band can pull a mark far out, and the centre too.", "Densities of states are of both spins, and are converged to about 5%, except beside narrow peaks and in dips. Those at the Fermi level are averaged over about 0.1 eV, so beside a steep edge they take in its tail.", "The rest of the states lies in shells that aren't named, such as most elements' outer s, or in no orbital, as between the atoms. Most metals' empty p shells aren't projected on, so their neighbours' counts and shares take in part of that weight.", "The empty d shell of Ca is projected on for the shares, and not for the counts.", "The d shell of Ca is wide enough to take in part of the neighbours' states, so its weight at the Fermi level can be too high."], "values": {"filled_shells": {"C 2p": {"electrons_per_atom": 2.9, "centre_eV": -7.75, "lower_mark_eV": -13.5, "upper_mark_eV": -3.5}}, "states_at_the_fermi_level_per_eV_per_atom": 0.13, "mean_states_per_eV_per_atom_in_ranges_from_the_fermi_level": {"−1.5 to 0 eV": 0.075, "−0.3 to 0 eV": 0.13, "0 to 0.3 eV": 0.14, "0 to 1.5 eV": 0.18}, "shares_at_the_fermi_level_percent": {"C 2p": 64, "Ca 3d": 23, "the rest": 13}, "states_at_the_fermi_level_per_eV_per_atom_of_its_element": {"Ca 3d": 0.58, "C 2p": 0.09}}, "structure": {"cell": {"a": 4.275, "c": 11.142}, "sites": [["Ca", "1a", 0, 0, 0], ["C", "1b", 0, 0, 0.5], ["C", "2d", "1/3", "2/3", 0.5], ["C", "3g", 0.3333, 0, 0.5], ["C", "6i", 0.3331, 0, 0.2032], ["C", "6i", 0.6669, 0, 0.2032]], "relaxed_in": "r²SCAN+rVV10", "starting_structure": "a guess, made by putting other elements into another crystal's structure, and relaxing or resizing it with learned potentials"}, "ground_state": {"method": "r²SCAN+rVV10", "program": "our DFT code", "energy_above_hull_meV_per_atom": 20, "magnetic_order": "none"}, "notes_on_the_results": {"notes": ["Within 1.5 eV of the Fermi level the density of states, per eV and atom and averaged over about 0.1 eV, is highest (0.23) at +1.40 eV. Within 1.5 eV of the Fermi level it is lowest (0.010) at −1.15 eV."]}, "run_times": {"this_property": ["Our DFT code, r²SCAN+rVV10 single point with density of states, 2 runs (19 atoms, 400 k-points, 1,944-point k-mesh for the density of states): 25 s each on 16 vCPUs (AMD EPYC).", "Of these, the runs added for the analysis of the shells (methods run: r²SCAN+rVV10) used 6.7 vCPU-minutes.", "Of these, the runs added for the analysis of the Fermi level (methods run: r²SCAN+rVV10) used 6.7 vCPU-minutes.", "A calculation may also rest on runs that weren't added for it."]}}